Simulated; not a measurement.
{"material": "amorphous Si₃₀Al₂₈Y₂₆Ta₁₆ oxide", "family": "silicate, aluminate and oxynitride glasses", "design": {"Al": 28, "Mg": 0, "Sr": 0, "La": 0, "Y": 26, "Sc": 0, "Ta": 16, "Ti": 0, "nitrogen": 0}, "nominal_atomic_percent": {"Si": 10.68, "Al": 9.96, "Y": 9.25, "Ta": 5.69, "O": 64.41}, "method": "One small cell of this glass, which a learned potential quenched from the melt. r²SCAN in the DFT code relaxed the atoms without spin, in a cell whose volume the potential had set, and HSE06 was run on the result. A gap lies between a cell's highest filled and lowest empty levels at Γ, so tail and defect states count. The formation energy is from the elements' crystals and O₂ and N₂ molecules, with no correction. The quench is many orders of magnitude faster than any real melt's, and the glass has no hydrogen or pores, so a deposited film may be denser or lighter. This composition may crystallise or unmix when it is really melted.", "check_against_measurements": "None of these values has been checked against measurements.", "atoms_in_the_cell": {"Al": 8, "O": 52, "Si": 9, "Ta": 4, "Y": 8}, "shows_crystalline_order": false, "formation_energy_ev_per_atom": -3.236, "r2scan_gap_ev": 4.061, "hse06_gap_ev": 5.198, "relaxation": {"converged": true, "steps": 8, "energy_change_ev": -0.147, "largest_force_left_ev_per_angstrom": 0.047}, "structure_from_the_learned_potential": {"cubic_cell_side_angstrom": 10.3, "positions_angstrom": {"Al": [[10.148, 1.254, 1.225], [4.219, 7.518, 4.557], [5.15, 7.18, 9.558], [4.89, 4.68, 1.704], [9.489, 7.922, 2.298], [4.013, 3.942, 9.04], [10.158, 5.397, 4.191], [4.3, 1.681, 2.818]], "O": [[9.193, 2.111, 10.162], [5.582, 3.846, 5.219], [1.654, 5.47, 0.742], [0.8, 5.965, 8.25], [1.812, 0.967, 7.624], [8.052, 2.636, 2.644], [8.479, 4.963, 4.232], [0.529, 1.376, 3.197], [5.418, 3.067, 2.686], [0.258, 6.521, 2.815], [1.447, 8.84, 8.865], [10.28, 2.729, 7.94], [3.657, 6.213, 5.604], [4.056, 5.703, 8.924], [4.161, 0.587, 9.432], [4.681, 8.936, 5.526], [0.375, 6.095, 5.678], [7.761, 7.585, 1.878], [2.26, 3.392, 8.926], [6.527, 4.458, 7.809], [2.29, 8.097, 0.968], [9.993, 8.999, 3.549], [5.236, 6.488, 1.008], [1.094, 0.187, 0.627], [6.61, 0.854, 0.125], [8.278, 4.634, 9.831], [8.649, 5.685, 7.426], [5.701, 8.838, 0.113], [6.682, 10.227, 4.155], [8.811, 0.158, 1.663], [4.56, 2.892, 7.7], [4.962, 3.723, 0.224], [7.607, 2.434, 5.312], [7.633, 2.141, 8.042], [10.201, 0.24, 5.697], [5.609, 0.838, 6.481], [4.519, 0.413, 1.713], [4.11, 0.843, 4.357], [9.34, 0.152, 8.495], [9.721, 8.038, 7.172], [2.833, 2.629, 2.977], [2.076, 3.285, 6.258], [10.013, 8.231, 0.592], [4.257, 8.143, 8.329], [3.527, 5.321, 2.709], [0.98, 4.115, 3.779], [6.865, 6.833, 9.084], [2.004, 8.942, 6.301], [0.645, 2.941, 1.344], [6.584, 5.142, 2.403], [2.741, 7.879, 3.59], [5.609, 7.298, 3.536]], "Si": [[6.355, 6.8, 2.223], [1.643, 2.589, 7.616], [7.548, 5.447, 8.599], [9.09, 1.765, 8.574], [5.14, 0.095, 0.275], [1.153, 8.962, 0.158], [5.379, 0.036, 5.045], [10.024, 6.43, 7.11], [1.239, 2.826, 2.836]], "Ta": [[6.228, 2.804, 6.835], [0.43, 9.651, 7.252], [2.145, 6.576, 2.113], [7.144, 3.706, 3.909]], "Y": [[8.682, 0.613, 3.912], [1.57, 9.746, 4.212], [2.77, 6.824, 7.546], [7.112, 2.9, 0.606], [3.338, 4.194, 4.822], [7.905, 9.284, 0.079], [0.314, 4.322, 9.833], [3.788, 10.079, 7.573]]}}, "structure_relaxed_by_dft": {"cubic_cell_side_angstrom": 10.3, "positions_angstrom": {"Al": [[10.156, 1.256, 1.226], [4.225, 7.521, 4.571], [5.155, 7.192, 9.562], [4.898, 4.681, 1.739], [9.484, 7.914, 2.271], [4.011, 3.937, 9.074], [10.15, 5.386, 4.188], [4.292, 1.678, 2.816]], "O": [[9.188, 2.121, 10.162], [5.568, 3.795, 5.254], [1.713, 5.487, 0.709], [0.754, 5.942, 8.245], [1.816, 0.961, 7.613], [8.049, 2.619, 2.632], [8.476, 4.959, 4.209], [0.539, 1.37, 3.184], [5.42, 3.066, 2.723], [0.256, 6.499, 2.79], [1.452, 8.8, 8.877], [10.29, 2.74, 7.946], [3.658, 6.206, 5.62], [4.061, 5.693, 8.928], [4.165, 0.568, 9.429], [4.695, 8.944, 5.532], [0.348, 6.103, 5.668], [7.754, 7.584, 1.885], [2.256, 3.385, 8.94], [6.522, 4.451, 7.824], [2.268, 8.122, 1.017], [9.993, 8.977, 3.532], [5.23, 6.495, 1.009], [1.088, 0.19, 0.609], [6.608, 0.859, 0.121], [8.287, 4.664, 9.802], [8.6, 5.726, 7.375], [5.715, 8.848, 0.128], [6.642, 10.28, 4.1], [8.808, 0.166, 1.665], [4.573, 2.857, 7.763], [4.976, 3.726, 0.251], [7.65, 2.451, 5.289], [7.649, 2.123, 8.034], [10.203, 0.197, 5.688], [5.591, 0.883, 6.424], [4.51, 0.42, 1.707], [4.051, 0.814, 4.338], [9.372, 0.161, 8.501], [9.757, 8.045, 7.166], [2.844, 2.667, 2.956], [2.109, 3.291, 6.29], [9.996, 8.226, 0.571], [4.239, 8.154, 8.36], [3.529, 5.345, 2.725], [0.986, 4.108, 3.79], [6.851, 6.838, 9.068], [2.022, 8.932, 6.323], [0.63, 2.962, 1.355], [6.568, 5.149, 2.427], [2.733, 7.865, 3.618], [5.614, 7.319, 3.536]], "Si": [[6.345, 6.804, 2.228], [1.649, 2.577, 7.629], [7.54, 5.467, 8.576], [9.109, 1.766, 8.574], [5.142, 0.094, 0.273], [1.139, 8.959, 0.153], [5.352, 0.042, 5.011], [10.003, 6.43, 7.105], [1.248, 2.817, 2.842]], "Ta": [[6.216, 2.81, 6.858], [0.474, 9.642, 7.242], [2.137, 6.575, 2.11], [7.155, 3.672, 3.908]], "Y": [[8.669, 0.582, 3.897], [1.588, 9.711, 4.211], [2.772, 6.825, 7.574], [7.115, 2.902, 0.591], [3.358, 4.202, 4.838], [7.903, 9.303, 0.065], [0.318, 4.335, 9.834], [3.816, 10.098, 7.56]]}}, "run_times": ["a learned potential's quench at 7 K/ps in LAMMPS, 4 melts to a run, 4 runs (399 to 402 atoms): 3,756 to 4,264 s each on 4 vCPUs (AMD EPYC).", "a learned potential's quench of 6 small cells in LAMMPS (79 atoms): 218 s on 4 vCPUs (AMD EPYC).", "r²SCAN relaxation, 6 runs (79 to 82 atoms): 21 to 111 s each on 16 vCPUs (AMD EPYC).", "r²SCAN single point, 6 runs (79 to 82 atoms): 6 to 21 s each on 16 vCPUs (AMD EPYC, Intel Xeon).", "HSE06 single point, 6 runs (79 to 82 atoms): 14 to 59 s each on 16 vCPUs (AMD EPYC, Intel Xeon)."]}